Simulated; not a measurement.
{"material": "F-43m InSb(110) on F-43m BAs(110)", "family": "junctions of semiconductors and insulators", "design": {"substrate": "BAs", "film": "InSb", "fit": 1}, "method": "One abrupt interface between two stoichiometric slabs in vacuum, at 0 K, with the film strained to the substrate. Indices are on the axes of each space group's standard setting. Each crystal was relaxed beforehand in r²SCAN+rVV10 in VASP. The learned potential PET-MAD ranked its faces and endings, and with D3 chose the arrangement, and but for magnetic metals and some other magnets set the film's thinning and inner displacements and each slab's far face, which DFT holds as they are. r²SCAN+rVV10 in our DFT code (PAW, 480 eV, dipole correction) relaxed up to 6 Å on each side of the interface, and the same atoms of each slab alone, for up to three pairs of endings. The values are those of the pair with the highest work of separation less the cost of its two cuts, which is the potential's less what the bare slabs gain in DFT. Band edges are those of the unstrained bulk crystals in HSE06, plus any spin–orbit shift from r²SCAN in VASP, lined up by the atoms' potentials in each slab's middle, and followed to the interface along any field there.", "check_against_measurements": {"summary": "The valence offsets were compared with published measurements on 103 pairs, whatever face was measured, and the conduction offsets on 40, many of them derived from measured gaps. They were 0.91 and 0.93 eV off (root mean square). Half of the valence offsets were within 0.38 eV, but 19 missed by over 1 eV, and the worst by 3.9 eV. Sorted afterwards, those with a face that is said to be made neutral by a partly filled plane, or with a warning of a field, did no better than predicting no change, and those with a gap of over 6 eV were about 1.2 eV off. The work and the dipole are unchecked. About a fifth of the library was added after this comparison: most of its magnets, ordered alloys and semimetals, every crystal of over 24 atoms, and those with Pr, Nd or a noble gas.", "properties": {"valence offset": {"bar": "missed, with a mean error in a change of 0.92 eV, against a bar of 0.35 and 1.76 for predicting no change", "least_change_taken_as_resolved": "0.95 eV"}, "conduction offset": {"bar": "missed, with a mean error in a change of 0.70 eV, against a bar of 0.35 and 1.42 for predicting no change", "least_change_taken_as_resolved": "0.95 eV"}}}, "known_limit": "Our DFT code often warns that a k-mesh, which is shifted off Γ, lacks the crystal's symmetry. For 107 bulk crystals with that warning, the HSE06 gaps were within 0.1 eV of VASP's. Its effect on the slabs is untested.", "warnings": ["Nothing tests how far the two crystals would react in time, or whether this interface could be grown. Other faces, endings or oxygen contents can give very different values."], "caution": "Some of these results are doubtful; see the notes after them.", "substrate": {"formula": "BAs", "space_group": "F-43m", "lattice_lengths_A": [4.78, 4.78, 4.78], "face": "(110)", "cells_in_the_ending": 1, "outer_planes_before_relaxing": "BAs, BAs at 1.7 Å", "on_the_relaxed_bare_face": "each element's outermost atom lies at a depth of 0.0 Å for As and 0.5 Å for B", "hse06_gap_eV": 1.75, "r2scan_rvv10_gap_without_spin_orbit_coupling_eV": 1.34, "spin_orbit_coupling_included": true, "bare_ionisation_energy_eV": 5.45, "bare_electron_affinity_eV": 3.69}, "film": {"formula": "InSb", "space_group": "F-43m", "lattice_lengths_A": [6.528, 6.528, 6.528], "face": "(110)", "cells_in_the_ending": 1, "outer_planes_before_relaxing": "InSb, InSb at 2.3 Å", "on_the_relaxed_bare_face": "each element's outermost atom lies at a depth of 0.0 Å for Sb and 0.8 Å for In", "note": "The lattice lengths are the unstrained crystal's, and the bare levels the strained film's.", "hse06_gap_eV": 0.09, "r2scan_rvv10_gap_without_spin_orbit_coupling_eV": 0.09, "spin_orbit_coupling_included": true, "bare_ionisation_energy_eV": 4.7, "bare_electron_affinity_eV": 4.61}, "fit": "1 cell of InSb(110) on 2 of BAs(110), with [1-10] along [001], in 32.3 Å² and 76 atoms; the film is strained by +3.6% and +3.6% in the plane and −2.4% along its normal", "values": {"valence_offset_eV": 0.08, "conduction_offset_eV": -1.59, "work_of_separation_J_per_m2": 0.98, "shortest_distance_across_A": 2.34, "interface_dipole_eV": -0.67, "alignment": "between types I and II, as the two valence edges are nearly level"}, "standard_errors": {"valence_offset_eV": 0.2, "conduction_offset_eV": 0.2, "interface_dipole_eV": 0.2}, "definitions": {"valence_offset_eV": "The film's valence edge less the substrate's.", "conduction_offset_eV": "The film's conduction edge less the substrate's.", "work_of_separation_J_per_m2": "The energy to part the interface into two relaxed slabs, with the film still strained.", "shortest_distance_across_A": "The shortest distance between an atom of the substrate and one of the film.", "interface_dipole_eV": "How far joining raises the film's levels against the substrate's, from where a common vacuum level puts them.", "standard_errors": "Rough allowances for tied endings, a field in a slab, charge in r²SCAN's bands or a semimetal's gap on the k-mesh. They aren't statistical, and leave out the method's own error."}, "search": ["the learned potential PET-MAD, with D3's dispersion, relaxed 32 placings, and has a work of separation of 1.02 J/m² for this one", "BAs ends, before relaxing and in one cell of its face, in BAs, BAs at 1.7 Å", "InSb ends, before relaxing and in one cell of its face, in InSb, InSb at 2.3 Å"], "other_endings": [], "bonding": "shortest distance across 2.34 Å (Sb–B, the film's atom first); contacts within 1.17 times their covalent radii and 0.7 Å of both atoms' shortest: Sb–B 3.1 per nm² at 2.34 Å, In–As 3.1 per nm² at 2.65 Å", "structure": {"cell_A": [[0.0, 4.78, 0.0], [-6.761, 0.0, 0.0], [0.0, 0.0, 60.48]], "symbols": "B As B As B As B As B As B As B As B As B As B As B As B As B As B As B As B As B As B As B As B As B As B As B As B As B As B As B As B As In Sb In Sb In Sb In Sb In Sb In Sb In Sb In Sb In Sb In Sb", "substrate_atoms": 56, "positions_from_the_learned_potential_A": [[-1.69, 2.12, 8.42], [-3.38, 1.12, 7.9], [-3.38, 4.78, 9.72], [-1.69, 3.61, 9.74], [-1.69, 2.38, 11.44], [-3.38, 1.19, 11.42], [-3.38, 0.0, 13.12], [-1.69, 3.59, 13.12], [-1.69, 2.39, 14.81], [-3.38, 1.2, 14.81], [-3.38, 0.0, 16.5], [-1.69, 3.59, 16.5], [-1.69, 2.39, 18.19], [-3.38, 1.2, 18.19], [-3.38, 4.78, 19.88], [-1.69, 3.59, 19.88], [-1.69, 2.39, 21.57], [-3.38, 1.2, 21.57], [-3.38, 0.0, 23.26], [-1.69, 3.59, 23.26], [-1.69, 2.39, 24.95], [-3.38, 1.2, 24.95], [-3.38, 0.0, 26.64], [-1.7, 3.58, 26.63], [-1.7, 2.4, 28.32], [-3.36, 1.2, 28.35], [-3.34, 4.74, 29.98], [-1.68, 3.48, 30.14], [-5.07, 2.12, 8.42], [-0.0, 1.12, 7.9], [-0.0, 4.78, 9.72], [-5.07, 3.61, 9.74], [-5.07, 2.38, 11.44], [-6.76, 1.19, 11.42], [0.0, 0.0, 13.12], [-5.07, 3.59, 13.12], [-5.07, 2.39, 14.81], [0.0, 1.2, 14.81], [0.0, 0.0, 16.5], [-5.07, 3.59, 16.5], [-5.07, 2.39, 18.19], [0.0, 1.2, 18.19], [0.0, 4.78, 19.88], [-5.07, 3.59, 19.88], [-5.07, 2.39, 21.57], [0.0, 1.2, 21.57], [0.0, 0.0, 23.26], [-5.07, 3.59, 23.26], [-5.07, 2.39, 24.95], [0.0, 1.2, 24.95], [-0.0, 4.76, 26.61], [-5.06, 3.58, 26.63], [-5.06, 2.35, 28.3], [-0.02, 1.23, 28.3], [-0.06, 4.54, 29.64], [-5.08, 3.59, 29.95], [-1.21, 0.61, 51.79], [-6.65, 3.0, 52.58], [-5.09, 3.0, 50.18], [-3.48, 0.61, 50.12], [-1.68, 0.61, 47.88], [-0.04, 3.0, 47.88], [-5.06, 3.0, 45.63], [-3.43, 0.61, 45.63], [-1.68, 0.61, 43.38], [-0.04, 3.0, 43.38], [-5.06, 3.0, 41.12], [-3.43, 0.61, 41.12], [-1.68, 0.61, 38.87], [-0.04, 3.0, 38.87], [-5.06, 3.0, 36.62], [-3.43, 0.61, 36.62], [-1.67, 0.59, 34.35], [-0.14, 2.98, 34.47], [-4.95, 3.02, 32.52], [-3.48, 0.66, 32.19]], "relaxed_positions_A": [[-1.69, 2.12, 8.42], [-3.38, 1.12, 7.9], [-3.38, 4.78, 9.72], [-1.69, 3.61, 9.74], [-1.69, 2.38, 11.44], [-3.38, 1.19, 11.42], [-3.38, 0.0, 13.12], [-1.69, 3.59, 13.12], [-1.69, 2.39, 14.81], [-3.38, 1.2, 14.81], [-3.38, 0.0, 16.5], [-1.69, 3.59, 16.5], [-1.69, 2.39, 18.19], [-3.38, 1.2, 18.19], [-3.38, 4.78, 19.88], [-1.69, 3.59, 19.88], [-1.69, 2.39, 21.57], [-3.38, 1.2, 21.57], [-3.38, 0.0, 23.26], [-1.69, 3.59, 23.26], [-1.69, 2.39, 24.95], [-3.38, 1.2, 24.95], [-3.38, 0.01, 26.65], [-1.7, 3.59, 26.64], [-1.69, 2.41, 28.32], [-3.36, 1.19, 28.36], [-3.34, 4.73, 29.99], [-1.69, 3.47, 30.16], [-5.07, 2.12, 8.42], [-0.0, 1.12, 7.9], [-0.0, 4.78, 9.72], [-5.07, 3.61, 9.74], [-5.07, 2.38, 11.44], [-6.76, 1.19, 11.42], [0.0, 0.0, 13.12], [-5.07, 3.59, 13.12], [-5.07, 2.39, 14.81], [0.0, 1.2, 14.81], [0.0, 0.0, 16.5], [-5.07, 3.59, 16.5], [-5.07, 2.39, 18.19], [0.0, 1.2, 18.19], [0.0, 4.78, 19.88], [-5.07, 3.59, 19.88], [-5.07, 2.39, 21.57], [0.0, 1.2, 21.57], [0.0, 0.0, 23.26], [-5.07, 3.59, 23.26], [-5.07, 2.39, 24.95], [0.0, 1.2, 24.95], [-0.0, 4.76, 26.61], [-5.06, 3.58, 26.63], [-5.06, 2.35, 28.3], [-0.02, 1.23, 28.3], [-0.07, 4.53, 29.63], [-5.09, 3.59, 29.96], [-1.22, 0.61, 51.83], [-6.66, 3.0, 52.62], [-5.1, 3.0, 50.22], [-3.49, 0.61, 50.16], [-1.69, 0.6, 47.92], [-0.05, 2.99, 47.92], [-5.07, 2.99, 45.67], [-3.44, 0.6, 45.67], [-1.69, 0.6, 43.41], [-0.05, 2.99, 43.42], [-5.07, 2.99, 41.16], [-3.44, 0.6, 41.16], [-1.69, 0.6, 38.91], [-0.05, 2.99, 38.91], [-5.07, 2.99, 36.66], [-3.44, 0.6, 36.66], [-1.68, 0.59, 34.39], [-0.15, 2.98, 34.5], [-4.96, 2.99, 32.54], [-3.49, 0.64, 32.23]], "largest_force_eV_per_A": 0.031}, "notes_on_the_results": {"warnings": ["r²SCAN inverts InSb's bands, at least with spin–orbit coupling, so its shifts are those of its p and s levels at Γ, which were told apart once beforehand. Its edges are less sure for that.", "In r²SCAN's narrower gaps the two crystals' bands overlap, so charge that passes between them may make the offsets too small."]}, "run_times": ["structure search with the learned potential PET-MAD and D3 (76 atoms): 131 s on 16 vCPUs (Intel Xeon).", "r²SCAN+rVV10 potentials and edges of a bulk crystal in our DFT code, 2 runs (2 atoms): 4 to 5 s each on 16 vCPUs (AMD EPYC).", "HSE06 band edges of a bulk crystal in our DFT code, 2 runs (2 atoms): 6 to 8 s each on 16 vCPUs (AMD EPYC, Intel Xeon).", "r²SCAN+rVV10 relaxation of a slab in our DFT code, 3 runs (20 to 76 atoms): 51 to 120 s each on 16 vCPUs (AMD EPYC, Intel Xeon).", "r²SCAN+rVV10 single point of a slab in our DFT code, 3 runs (20 to 76 atoms): 29 to 188 s each on 16 vCPUs (AMD EPYC, Intel Xeon)."]}